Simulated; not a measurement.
{"formula": "CrSbTe3", "space_group": "Pnma", "property": "effective masses", "method": {"name": "r²SCAN+rVV10 without spin–orbit coupling or phonons, as the bare bands' conductivity masses, averaged over each edge's carriers at 300 K", "program": "The DFT code and BoltzTraP2 26.3.1", "known_error": "We have no test on magnets, whose masses depend strongly on the functional."}, "notes": ["A carrier's mass is the harmonic mean over directions.", "The distance to the next band is the least at one k-point, among the states within 0.1 eV of the edge.", "The masses are averaged over magnetic domains.", "Spin–orbit coupling on its heavy atoms can change the masses markedly.", "The moments are held in their order, which a real crystal may have lost at 300 K. Another order, even of nearly the same energy, can halve or double a heavy mass.", "The remaining notes are on the crystal's structure and ground state.", "Without a U, the gap in r²SCAN+rVV10 of a compound with moments on an open d shell can be several times too narrow.", "With spin–orbit coupling a gap in r²SCAN+rVV10 is usually too narrow, so it needn't be nearer the real one than the gap without.", "r²SCAN+rVV10 can choose the wrong magnetic order, or give one to a crystal that really has none."], "caution": "The crystal's structure or ground state is in some doubt; see the notes after the results.", "values": {"electron_mass_mₑ": 1.3, "electron_masses_by_direction_mₑ": {"along c": 1.1, "along b": 1.1, "along a": 2.2}, "electron_density_of_states_mass_mₑ": 2.7, "effective_density_of_conduction_states_at_300_K_per_cm3": 1.1e+20, "distance_to_the_next_conduction_band_of_its_spin_eV": 0.01, "hole_mass_mₑ": 0.8, "hole_masses_by_direction_mₑ": {"along c": 0.76, "along a": 0.77, "along b": 0.89}, "hole_density_of_states_mass_mₑ": 0.76, "effective_density_of_valence_states_at_300_K_per_cm3": 1.7e+19, "distance_to_the_next_valence_band_of_its_spin_eV": 0.09}, "structure": {"cell": {"a": 9.963, "b": 4.102, "c": 14.308}, "sites": [["Cr", "4c", 0.1605, 0.25, 0.0421], ["Sb", "4c", 0.0273, 0.25, 0.6553], ["Te", "4c", 0.1713, 0.25, 0.4787], ["Te", "4c", 0.2877, 0.25, 0.2125], ["Te", "4c", 0.4954, 0.25, 0.6083]], "relaxed_in": "r²SCAN+rVV10", "starting_structure": "a guess, made by putting other elements into another crystal's structure, and relaxing or resizing it with learned potentials"}, "ground_state": {"method": "r²SCAN+rVV10", "program": "dft", "energy_above_hull_meV_per_atom": 2, "magnetic_order": "antiferromagnetic"}, "notes_on_the_results": {"notes": ["The magnetic cell is twice as large as the crystal's primitive cell. That folds the bands, so the next band can be the same one, brought from another wavevector.", "The remaining notes are on the crystal's structure and ground state.", "The ground state's band edges weren't searched for again with spin–orbit coupling, so its gap with that may be too wide."]}, "run_times": {"this_property": ["r²SCAN+rVV10 single point with band energies, 9 runs (40 atoms, 40 k-points, spin-polarised): from 71 s (bands at 1 k-point) to 6.7 min (bands at 160 k-points) on 16 vCPUs (AMD EPYC), summing to 42 min.", "BoltzTraP2, band interpolation and Boltzmann transport (40 atoms, 36 bands, 386 irreducible k-points): 7 s on 4 vCPUs (AMD EPYC).", "Together these used 11 vCPU-hours."]}}